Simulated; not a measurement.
{"series": "The size of vanadium on a site of Si in crystals with a gap, at the charge +1", "what_changes": "the host", "about": "These values are gathered from the members' own records, and the series may have further members that aren't given here. A pair of members is compared in the methods that have both. The methods disagree on it if two put it in opposite orders, each by more than any stated margin, and it's otherwise too close to tell if one is within that margin. Signs are counted likewise. A percentage is null where the mean size is within the margin. Agreement between methods doesn't show that they're right.", "quantities": [{"quantity": "the relaxation volume with the Fermi level tied to the conduction band's edge, in Å³", "methods_and_checks": ["Plane-wave PAW DFT, from supercells' stresses, with each method on its own lattice. Against measurements, and as a share of their mean size, HSE06 missed the volumes of 12 dopants in Si, Ge, GaAs and diamond by 20% on average, the pressure shifts of 16 levels in Si, Ge, GaAs and InP by 19%, and the traceless dipoles of 6 defects in Si and diamond by 26%, with every clear sign right. Most of those levels' shifts are largely the band's own. No other host was checked, and so no oxide or nitride."], "members": [{"member": "3C-SiC", "HSE06": 1.3, "DD-r²SCAN": 1.6, "r²SCAN": 1.6}, {"member": "4H-SiC", "HSE06": 2.2, "DD-r²SCAN": 2.5, "r²SCAN": 2.6}, {"member": "orthorhombic Si2N2O", "HSE06": 11.8, "DD-r²SCAN": 12.2, "r²SCAN": 13.0}, {"member": "α-quartz", "note": "This volume may depend on the supercell."}, {"member": "β-Si3N4", "HSE06": 5.9, "DD-r²SCAN": 5.9, "r²SCAN": 6.4}]}]}